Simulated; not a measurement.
{"formula": "AgTeAt", "space_group": "C2/m", "property": "band gap", "method": {"name": "HSE06, without phonons or spin–orbit coupling, but for the values that name the coupling", "program": "dft", "known_error": "We have no test against measurement on compounds of Po or At, and in our tests on 56 of Tl, Pb or Bi, HSE06 without spin–orbit coupling missed the measured gap by 0.5 eV on average, and was usually too wide."}, "notes": ["HSE06's band edges were sought on its k-mesh, at points where the ground state's bands lie at or near their edges, and where its own levels pointed to a narrower gap. So a place that symmetry doesn't fix is usually taken from those bands, and is only rough.", "The change that spin–orbit coupling makes to the gap is from HSE06 made self-consistent with it.", "The gap with the coupling is the one to compare with measurement.", "In our tests on 16 gaps under 4 eV, HSE06 with the coupling was 0.2 eV narrower than measured on average, and it can be 1 eV narrower in an ionic crystal.", "Coordinates of k are in the reciprocal axes of the conventional cell.", "The remaining notes are on the crystal's structure and ground state.", "Nearly all the compounds of At from which the hull is built are copies of like elements' compounds, so a missing competing phase is likelier than usual.", "Spin–orbit coupling, left out unless a result names it, is strong in At. In our r²SCAN tests it raised four astatides' formation energies by 0.2 eV per At atom, lowered KAtF₄'s by as much, and narrowed the astatides' gaps by up to 0.9 eV."], "caution": "Some of these results are doubtful; see the notes after them.", "structure": {"cell": {"a": 13.084, "b": 4.278, "c": 8.233, "beta": 120.88}, "sites": [["Ag", "4i", 0.1346, 0, 0.0744], ["Te", "4i", 0.1623, 0, 0.4219], ["At", "4i", 0.4095, 0, 0.1955]], "relaxed_in": "r²SCAN+rVV10", "starting_structure": "a guess, made by putting other elements into another crystal's structure, with its cell estimated from like compounds, by learned potentials and a fit to DFT's volumes"}, "values": {"band_gap_eV": 0.75, "gap_type": "direct", "valence_top_at": "near k = (0.57, 0, −0.06)", "conduction_bottom_at": "near k = (0.57, 0, −0.06)", "least_direct_gap_eV": 0.75, "band_gap_with_spin_orbit_eV": 0.08, "least_direct_gap_with_spin_orbit_eV": 0.08}, "ground_state": {"method": "r²SCAN+rVV10", "program": "dft", "energy_above_hull_meV_per_atom": 25, "band_gap_eV": 0.43, "band_gap_with_spin_orbit_eV": 0.0, "magnetic_order": "none"}, "notes_on_the_results": {"notes": ["In so narrow a gap the coupling may have inverted the bands, which this calculation doesn't check."]}, "run_times": {"this_property": ["HSE06 single point with band energies, 3 runs (6 atoms): from 37 s (54 k-points, bands at 7 k-points) to 46 s (45 k-points, bands at 9 k-points) on 16 vCPUs (Intel Xeon), summing to 2.1 min.", "HSE06 single point, 3 runs (6 atoms): from 9 s (45 k-points) to 32 s (54 k-points) on 16 vCPUs, summing to 72 s.", "HSE06+SOC single point with band energies, 3 runs (6 atoms, 54 k-points): from 28 min (bands at 2 k-points) to 52 min (bands at 5 k-points) on 16 vCPUs (Intel Xeon), summing to 2.0 h.", "Together these used 34 vCPU-hours."]}}